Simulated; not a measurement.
{"property": "cleavage", "host": "SrO", "host_structure": "rock-salt", "plane": "(1 0 0)", "series": ["The cleavage of rock-salt SrO", "The cleavage of rock-salt crystals on (1 0 0)"], "definition": "The work of separation is the energy to part the crystal at a cut, per unit area, and so is the sum of the two new faces' energies. The rigid one moves the two sides apart with no atom relaxed, and the traction is its slope with the opening. The cut is the one with the lowest relaxed work that was found in the plane's own cell, and the lowest work also counts any wider cell that was searched. Griffith's toughness is the stress intensity at which a sharp mode-I crack on this plane releases the lowest work, by anisotropic elasticity in plane strain. It is given as a range over the directions of the crack's front. It leaves out lattice trapping and plastic flow, so a ductile metal's real toughness is far higher. The z axis is the plane's normal, so a slab's upper face is (1 0 0).", "method": "r²SCAN in VASP 6.6.1 (a patched build), on 12 atoms that are 15.5 Å thick, in a cell of 3.65 × 3.65 Å, with about 12.5 Å of vacuum once they're apart. The learned potential PET-MAD ranked 2 cuts of the plane's own cell, and searched the lowest for other forms, in 34 relaxations from shakes and bursts of heat. It searched 2 doubled cells and the 2×2 one likewise, for reconstructions and stepped cuts, in 1059 more. r²SCAN then relaxed the starts that are listed, and every value and structure here is DFT's. No atom was added or removed, and a reconstruction of a longer period would be missed. Forms in which N or O pairs as in a molecule were left out, where there was any other. Proposed forms in which a layer peels off were left out, since in a metastable crystal they begin another phase. So were clean faces on which the search's heat or hard shakes had put an atom on another element's site, or sunk one metal below another, which takes diffusion. The slab's middle, with 4 of its atoms, was held as in the crystal. The rest was relaxed on 16 k-points, and the energy is on 49 k-points, with Gaussian smearing of 0.07 eV and, where its faces differ, a dipole correction. A relaxation had that only if the slab has a gap and its two vacuum levels differ by over 1 eV. The closed cell has the same points in the plane, and its cut was opened by lengthening its third vector. All values are from plane waves to 600 eV and the PAW datasets Sr_sv_GW and O_GW_new. Stresses were corrected for the basis's Pulay stress. Moments, parallel on each face, were tried on the atoms that lose bonds, in the rigid cut and in any low slab with a gap under 0.6 eV. A magnetic state is given if it's over 4 meV lower, so where moments are just setting in, a traction can be too high by a few per cent of the peak. PBEsol and r²SCAN+rVV10 repeated the key energies, and the traction at r²SCAN's peak, as single points on its structures, strained to their own lattices, but for r²SCAN+rVV10, which is on r²SCAN's. HSE06 repeated the relaxed work on the unstrained structures and 16 k-points, with r²SCAN's change to the finer mesh added. The other functionals had the starting moments of r²SCAN's magnetic states, and tried no others. Bader's charges are from critic2. Neighbours are listed out to 3.15 Å, or to 1.22 times the nearest one's distance if that is more, and gaps are those on the k-mesh. There is no spin–orbit coupling, zero-point motion or temperature.", "known_errors": "On the cases calculated so far, the main method missed its check against published measurements, most of them taken from abstracts or at second hand: Griffith's toughness was off by 31% (0.18 MPa√m) at the median of 37 measured planes of brittle crystals, and too low in 25, and the order was right in 92% of the pairs whose measurements differ by over 30%. The plane of lowest toughness was one that is seen to cleave most readily in 36 of 47 crystals. In a sample of planes, a finer k-mesh or a thicker slab moved the work by under 1%, but by 3% where a face reconstructs deeply. Single points in a second code, our DFT code, on the same structures gave most works within 2%, and all within about 4%. With dispersion a slab still attracts its images: twice the vacuum raised such functionals' works by up to 0.013 J/m², which is 3% of a layered crystal's. A harder search of the wider cells was then added wherever a wider form competes, except in metallic elements, but such a plane may have a still lower one. The traction is that of the cut of the lowest rigid work, and on the learned potential another cut's peak is over 10% lower in 4% of planes.", "rigid_work_of_separation_J_per_m2": {"r2SCAN": 1.279, "PBEsol": 1.183, "r2SCAN+rVV10": 1.558}, "relaxed_work_of_separation_J_per_m2": {"r2SCAN": 1.229, "PBEsol": 1.13, "r2SCAN+rVV10": 1.501, "HSE06": 1.096}, "agreement_on_the_lowest_work": "The methods span 0.405 J/m², or 33% of their mean size.", "peak_traction_GPa": {"r2SCAN": 9.44, "PBEsol": 9.09, "r2SCAN+rVV10": 10.4}, "agreement_on_the_traction": "The methods span 1.31 GPa, or 14% of their mean size.", "opening_at_the_peak_r2SCAN_ang": 0.45, "Griffith_toughness_r2SCAN_MPa_sqrt_m": [0.442, 0.443], "stiffness_along_the_normal_r2SCAN_GPa": 183, "cut": {"bonds_broken_in_the_cell": "2 Sr–O of 2.58 Å", "outermost_atoms": "1 Sr + 1 O on both faces", "gap_between_its_atomic_planes_ang": 2.58, "bonds_broken_per_nm2": 15.0, "rigid_work_per_broken_bond_r2SCAN_eV": 0.53}, "perfect_crystal_r2SCAN": {"space_group": "Fm-3m (225)", "conventional_cell_to_which_the_indices_refer": {"a_ang": 5.159}, "gap_eV": 3.8, "atoms": [{"element": "Sr", "neighbours_ang": "6 O at 2.580", "bader_charge_e": 1.52}, {"element": "O", "neighbours_ang": "6 Sr at 2.580", "bader_charge_e": -1.52}]}, "rigid_opening_r2SCAN": {"columns": ["opening_ang", "energy_J_per_m2", "traction_GPa", "gap_eV"], "rows": ["0 | 0.0 | -0.08 | 3.8", "0.15 | 0.051 | 6.09 | 3.78", "0.3 | 0.165 | 8.77 | 3.73", "0.45 | 0.303 | 9.44 | 3.69", "0.6 | 0.443 | 9.16 | 3.66", "0.8 | 0.615 | 8.04 | 3.63", "1.05 | 0.794 | 6.28 | 3.57", "1.4 | 0.976 | 4.24 | 3.25", "1.9 | 1.131 | 2.21 | 2.92", "2.6 | 1.228 | 0.8 | 2.68", "3.6 | 1.269 | 0.12 | 2.63", "apart | 1.279 | – | 3.09"]}, "starts_on_the_coarser_mesh_r2SCAN": [{"start": "the rigid cut", "work_J_per_m2": 1.23, "ended": "as the one given"}, {"start": "a shake of the best", "work_J_per_m2": 1.23}], "relaxed_slab_r2SCAN": {"slab_gap_eV": 2.94, "ionisation_energy_of_the_highest_filled_level_which_may_be_a_surface_state_eV": 3.75, "outermost_atoms_of_either_face": [{"element": "Sr", "depth_ang": 0.0, "moved_outwards_ang": -0.03, "moved_sideways_ang": 0.0, "neighbours_ang": "1 O at 2.523, 4 O at 2.580", "bader_charge_e": 1.54}, {"element": "O", "depth_ang": 0.06, "moved_outwards_ang": -0.09, "moved_sideways_ang": 0.0, "neighbours_ang": "1 Sr at 2.487, 4 Sr at 2.580", "bader_charge_e": -1.54}], "structure": {"cell_ang": [[3.648, 0.0, 0.0], [0.0, 3.648, 0.0], [0.0, 0.0, 25.4]], "atoms_ang": ["Sr 1.824 1.824 6.280", "O -3.648 0.000 6.340", "Sr 3.648 3.648 8.827", "O -1.824 1.824 8.803", "Sr 5.472 5.472 11.409", "O 0.000 3.648 11.409", "Sr 7.296 7.296 13.989", "O 1.824 5.472 13.989", "Sr 9.121 9.121 16.571", "O 3.648 7.296 16.595", "Sr 10.945 10.945 19.118", "O 5.472 9.121 19.058"]}}, "run_times": ["r²SCAN relaxation of the crystal, in VASP (2 atoms): 102 s on 16 vCPUs (Intel Xeon).", "a search of cuts and their faces on the learned potential PET-MAD (12 atoms): 69 s on 16 vCPUs (Intel Xeon).", "r²SCAN relaxation of a slab, in VASP (12 atoms): 241 s on 16 vCPUs (AMD EPYC).", "r²SCAN relaxation of a slab, from a shake, in VASP (12 atoms): 861 s on 16 vCPUs (AMD EPYC).", "r²SCAN single point of the closed cell, in VASP, 2 runs (12 atoms): 39 to 63 s each on 16 vCPUs (AMD EPYC).", "r²SCAN single point of a slab, in VASP, 3 runs (12 atoms): 82 to 359 s each on 16 vCPUs (AMD EPYC).", "r²SCAN single point of a partly opened cut, in VASP, 10 runs (12 atoms): 46 to 95 s each on 16 vCPUs (AMD EPYC, Intel Xeon).", "PBEsol relaxation of the crystal, in VASP (2 atoms): 21 s on 16 vCPUs (AMD EPYC).", "PBEsol single point of the closed cell, in VASP (12 atoms): 26 s on 16 vCPUs (Intel Xeon).", "PBEsol single point of a slab, in VASP, 2 runs (12 atoms): 52 to 63 s each on 16 vCPUs (AMD EPYC, Intel Xeon).", "PBEsol single point of a partly opened cut, in VASP (12 atoms): 35 s on 16 vCPUs (Intel Xeon).", "r²SCAN+rVV10 single point of the closed cell, in VASP (12 atoms): 40 s on 16 vCPUs (AMD EPYC).", "r²SCAN+rVV10 single point of a slab, in VASP, 2 runs (12 atoms): 108 to 138 s each on 16 vCPUs (AMD EPYC, Intel Xeon).", "r²SCAN+rVV10 single point of a partly opened cut, in VASP (12 atoms): 92 s on 16 vCPUs (AMD EPYC).", "HSE06 single point of the closed cell, in VASP (12 atoms): 320 s on 32 vCPUs (AMD EPYC).", "HSE06 single point of a slab, in VASP (12 atoms): 1,325 s on 32 vCPUs (AMD EPYC).", "a search of faces in a wider cell on the learned potential PET-MAD, 3 runs (24 to 48 atoms): 535 to 1,967 s each on 16 vCPUs (AMD EPYC, Intel Xeon).", "r²SCAN phonons and stiffness of the unstrained crystal, in VASP (32 atoms): 360 s on 32 vCPUs (AMD EPYC)."]}